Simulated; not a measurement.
{"formula": "Ba3Rh2ZrO9", "space_group": "P6_3/mmc", "property": "plasma frequency and Fermi velocity", "method": {"name": "r²SCAN", "program": "The DFT code and BoltzTraP2 26.3.1", "known_error": "In our tests on 28 metals, its plasma frequencies missed the measured ones by 13% in the median and were mostly too high, most of all in the magnets Fe and FeSn, at 1.7 and 2.6 times the measured."}, "notes": ["BoltzTraP2 interpolated the bands from 5236 irreducible k-points. The sums over the Fermi surface are at 300 K, without spin–orbit coupling. The plasma frequency is Drude's, unscreened. All electrons are taken to have one mean free path λ, which isn't calculated. Correlations that make electrons heavier are left out.", "These are the figures of the magnetic order that is given, and can change much with that order.", "The remaining notes are on the crystal's structure and ground state.", "Without a U, r²SCAN can turn an insulating oxide or halide with moments into a metal.", "r²SCAN can give a metal moments that are too large, or that the real one lacks, and can choose the wrong order."], "caution": "The crystal's structure or ground state is in some doubt; see the notes after the results.", "values": {"plasma_frequency_eV": 0.69, "rms_fermi_velocity_1e5_m_per_s": 1.06, "resistivity_times_mean_free_path_1e-16_ohm_m2": 124, "lowest_plasma_frequency_eV": 0.52, "highest_plasma_frequency_eV": 0.93, "resistivity_times_mean_free_path_along_best_axis_1e-16_ohm_m2": 72.9, "resistivity_times_mean_free_path_along_worst_axis_1e-16_ohm_m2": 192, "spin_polarisation_of_current_percent": -100}, "structure": {"cell": {"a": 5.799, "c": 14.375}, "sites": [["Ba", "2b", 0, 0, 0.25], ["Ba", "4f", "1/3", "2/3", 0.0928], ["Rh", "4f", "1/3", "2/3", 0.6606], ["Zr", "2a", 0, 0, 0], ["O", "6h", 0.5131, 0.0262, 0.25], ["O", "12k", 0.1696, 0.3392, 0.5826]], "relaxed_in": "r²SCAN", "starting_structure": "a guess, made by putting other elements into another crystal's structure, and relaxing or resizing it with learned potentials"}, "ground_state": {"method": "r²SCAN", "program": "dft", "energy_above_hull_meV_per_atom": 0, "magnetic_order": "ferromagnetic"}, "notes_on_the_results": {"notes": ["The plasma frequency is 0.52 eV in the ab plane and 0.93 along c, with a root mean square of 0.69.", "The resistivity times λ is 192 × 10⁻¹⁶ Ω m² in the ab plane and 72.9 along c, with a harmonic mean of 124.", "The mean plasma frequency is 0.01 eV for the majority spin and 0.69 eV for the minority spin, which add in squares. In these sums the two spins have 0.00 and 0.22 states per eV and atom. With one relaxation time, the current's spin polarisation is 100%, in favour of the minority spin.", "The remaining notes are on the crystal's structure and ground state.", "The Rh ions lie on a symmetry axis and, by a rough count from the net moment, may have their d level partly filled, and no run started from a Jahn–Teller distortion that alternates from ion to ion. So r²SCAN could have missed a gap that needs such a distortion, or an order of the orbitals or charges.", "The ground state's Fermi level lies about 0.5 eV below a gap of about 1.6 eV, with 4 holes between them for every 30 atoms.", "The ground state leaves out spin–orbit coupling, which is strong on Rh, and can change or remove the moments, and with them the order and any gap."]}, "run_times": {"this_property": ["r²SCAN single point with band energies, 32 runs (30 atoms, 324 k-points, spin-polarised): from 41 s (bands at 30 k-points) to 2.6 min (bands at 320 k-points) on 16 vCPUs (AMD EPYC), summing to 59 min.", "BoltzTraP2, band interpolation and Boltzmann transport, 6 runs (30 atoms, 14 bands): from 3 s (57 irreducible k-points) to 32 s (1,920 irreducible k-points) on 4 vCPUs (AMD EPYC), summing to 55 s.", "BoltzTraP2, band interpolation and Boltzmann transport (30 atoms, 14 bands, 5,236 irreducible k-points): 3.6 min on 32 vCPUs (AMD EPYC).", "Together these used 18 vCPU-hours."]}}